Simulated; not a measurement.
{"property": "nucleation of a metal on a surface: a small cluster, flat against heaped", "metal": "Sn", "atoms": 2, "substrate": "monolayer MoTe₂", "series": ["Sn clusters on monolayer MoTe₂, by the number of atoms", "Clusters of 2 atoms on monolayer MoTe₂, by the metal", "Clusters of 2 Sn atoms, by the substrate"], "slab": "It's one free-standing layer. Its cell has 48 atoms.", "method": "Plane-wave PAW DFT, with a dipole correction, a 2×2 k-mesh and 0.03 eV of Gaussian smearing, from which the energies are extrapolated to none. r²SCAN+rVV10 (cutoff 450 eV) chose the structures. PBEsol (420 eV) and rev-vdW-DF2 (420 eV) relaxed those again wherever they give a value, with no wider search. Each of these has its own lattice constant. HSE06+D3(BJ) (420 eV) gives single points on r²SCAN+rVV10's structures. In the DFT code each final energy had a search for lower electronic states with collinear spins, which doesn't try every magnetic order. There is no spin–orbit, zero-point or thermal term, and no vibrations were calculated. The free atom is in each method's lowest state, which needn't be the real atom's.", "search": "The learned potentials PET-MAD-S v1.6.0 and PET-OMat-S v1.0.0 (with D3) and a third one relaxed 350 random, grown and altered starts, and any that split or came within 4.3 Å of its periodic image was dropped. r²SCAN+rVV10 at 450 eV on a 1×1 k-mesh shifted off Γ began to relax 7 of their low structures, and went on with 6, of which 1 had the full settings. A potential also chose some of the relaxations' steps, but every structure here ends on DFT's own forces (at most 0.06 eV/Å, or 0.08 in the other relaxed methods). In PBEsol the lone adatom is a lower one, at another site or spin than the one that is printed, from a separate search for its diffusion in the same cell. The clusters had no such search, so that is left out of the agreement on the binding's sign.", "definitions": "A cluster is heaped if an atom sits on top of others, or stands over 1.2 Å above one and clearly further from the slab, so an upright one counts. Any other is called flat, and can be tilted, puckered or even three-dimensional. Either may be a saddle. One under which a bond of the slab has parted counts apart, as reacted. Reactions, alloying and defects weren't searched for. But for their difference, the energies are of the lower of flat and heaped, and a positive binding is a gain.", "known_errors": "This method missed our own marks against measurements. In r²SCAN+rVV10, dimers' binding on metals had a median error of 47% (0.09 eV; always guessing the measured median gives 34%), too strong in 6 of 14, with the right sign in 10 of 11 changes over 0.1 eV. Lone atoms' binding, nearly all on metals, had a median error of 26% (0.53 eV; always guessing the measured median gives 15%), too strong in 21 of 26, with the right sign in 48 of 62 changes over 0.1 eV. Whether the flat cluster of six is the lower gave the observed wetting in 50 of 59 pairs, and wrongly said 'wets' in 9 and 'does not wet' in 0, while guessing that metals alone are wetted gets 50. No nitride, silica or passivated face was among these. A search of twice the effort from another seed, on 25 random pairs of this sort, ended over 0.1 eV lower for 8 of 129 structures and as much higher for 1 (by at most 1.2 eV, or 11% of that one's binding against free atoms). It found 6 forms that the first hadn't, and missed 3. With a denser mesh (and a metal one layer thicker) or a wider sheet, the binding per atom of 12 clusters of four against free atoms moved by at most 0.09 eV (2%). Heaped less flat moved by at most 0.11 eV (10% of its mean size), but for one case whose new search missed the lowest heap, by 2.0 eV.", "doubts": ["Some of these results are doubtful; see the notes after them."], "energies_eV": {"binding per atom, against lone adatoms": {"r²SCAN+rVV10": 0.79, "PBEsol": 0.9, "rev-vdW-DF2": 0.86, "HSE06+D3(BJ)": 0.81}, "binding of the last atom, against a lone adatom": {"r²SCAN+rVV10": 1.57, "PBEsol": 1.79, "rev-vdW-DF2": 1.73, "HSE06+D3(BJ)": 1.62}, "binding per atom, against free atoms": {"r²SCAN+rVV10": 1.99, "PBEsol": 2.17, "rev-vdW-DF2": 2.04, "HSE06+D3(BJ)": 2.25}}, "agreement_on_the_sign": {"binding per atom, against lone adatoms": "all 3 methods agree"}, "forms_not_found": {"heaped": "Of the heaped structures that r²SCAN+rVV10 followed, 2 became flat."}, "structures_in_r²SCAN+rVV10": {"surface_cell_ang": [[14.16, 0.0], [7.08, 12.26]], "flat": {"shape": "a line", "raised_atoms": 0, "distances_between_neighbours_ang": [2.8], "each_atom's_nearest_in_the_slab_ang": ["Te 2.87", "Te 2.87"], "heights_over_the_clean_slab's_highest_atom_but_H_ang": [2.76, 2.77], "largest_move_of_a_slab_atom_but_H_ang": 0.09, "bader_charge_e": 0.16, "atoms'_Hirshfeld_moments_muB": [0.0, 0.0], "moment_of_the_cell_muB": 0.0, "highest_filled_and_lowest_empty_level_on_the_mesh_from_the_vacuum_eV": [-4.66, -3.96], "binding_within_the_cluster_lifted_off_and_frozen_eV": 2.55, "binding_of_that_frozen_cluster_to_the_slab_eV": 1.42, "distance_to_its_periodic_image_ang": 11.4, "atoms_from_its_middle_ang": ["Sn 0.72 1.20 0.00", "Sn -0.72 -1.20 0.00"], "nearest_slab_atoms_ang": ["Te 0.65 1.62 -2.84", "Te -1.08 -1.38 -2.84"]}}, "states_in_HSE06+D3(BJ)": {"flat": {"moment_of_the_cell_muB": 0.0, "highest_filled_and_lowest_empty_level_on_the_mesh_from_the_vacuum_eV": [-4.68, -3.77]}, "clean slab": {"band_edges_from_the_vacuum_on_a_3x3_mesh_through_Gamma_eV": [-5.21, -3.7]}}, "lone_adatom": {"binding_against_the_free_atom_eV": {"r²SCAN+rVV10": 1.2, "PBEsol": 1.27, "rev-vdW-DF2": 1.18, "HSE06+D3(BJ)": 1.44}, "in_r²SCAN+rVV10": {"each_atom's_nearest_in_the_slab_ang": ["Te 2.83"], "heights_over_the_clean_slab's_highest_atom_but_H_ang": [2.74], "largest_move_of_a_slab_atom_but_H_ang": 0.09, "bader_charge_e": 0.14, "atoms'_Hirshfeld_moments_muB": [1.4], "moment_of_the_cell_muB": 2.0, "highest_filled_and_lowest_empty_level_on_the_mesh_from_the_vacuum_eV": [-4.57, -3.8]}}, "free_atom's_unpaired_electrons": {"r²SCAN+rVV10": 2.0, "PBEsol": 2.0, "rev-vdW-DF2": 2.0, "HSE06+D3(BJ)": 2.0}, "clean_slab_in_r²SCAN+rVV10": {"band_edges_from_the_vacuum_on_a_3x3_mesh_through_Gamma_eV": [-5.07, -3.9]}, "notes_on_the_results": {"doubts": ["The program questioned the state or energy of the free atom in PBEsol (fractionally_occupied_shell) and the free atom in rev-vdW-DF2 (fractionally_occupied_shell)."]}, "run_times": ["relaxations with a learned potential, and not DFT, 5 runs (49 to 50 atoms): 1 to 13 s each on one shared H100.", "search for a cluster's structures on the learned potential PET-MAD-S v1.6.0, 2 runs (49 to 50 atoms): 78 to 103 s each on 8 vCPUs (AMD EPYC).", "search for a cluster's structures on the learned potential PET-OMat-S v1.0.0, 2 runs (49 to 50 atoms): 88 to 95 s each on 8 vCPUs (AMD EPYC, Intel Xeon).", "r²SCAN+rVV10 points of a first look at a cluster, in the DFT code, 3 runs (49 to 50 atoms): 12 to 14 s each on one H100.", "r²SCAN+rVV10 points of a first look at a cluster (first steps chosen on PET-OMat-S v1.0.0, corrected to them), in the DFT code, 6 runs (49 to 50 atoms): 17 to 19 s each on one H100.", "r²SCAN+rVV10 points that relax a cluster (first steps chosen on PET-OMat-S v1.0.0, corrected to them), in the DFT code, 5 runs (50 atoms): 16 to 46 s each on one H100.", "r²SCAN+rVV10 points that relax a cluster, in the DFT code, 2 runs (49 to 50 atoms): 10 s each on one H100.", "r²SCAN+rVV10 points that relax a cluster, with the search for lower states (first steps chosen on PET-OMat-S v1.0.0, corrected to them), in the DFT code (50 atoms): 32 s on one H100.", "PBEsol points that relax a cluster, with the search for lower states (first steps chosen on PET-OMat-S v1.0.0, corrected to them), in the DFT code (50 atoms): 19 s on one H100.", "rev-vdW-DF2 points that relax a cluster, with the search for lower states (first steps chosen on PET-OMat-S v1.0.0, corrected to them), in the DFT code (50 atoms): 21 s on one H100.", "HSE06+D3(BJ) single point of a cluster on its slab, with the search for lower states, in the DFT code, 2 runs (49 to 50 atoms): 48 to 63 s each on one H100.", "r²SCAN+rVV10 single points of a cluster lifted off its slab, with the search for lower states, in the DFT code (2 atoms): 21 s on one H100.", "r²SCAN+rVV10 scan of a sheet's lattice constant in the DFT code (3 atoms): 17 s on 8 vCPUs (AMD EPYC).", "r²SCAN+rVV10 relaxation of a clean slab (48 atoms): 267 s on 16 vCPUs (AMD EPYC).", "test of whether clusters break a slab's bonds, on the learned potential PET-MAD-S v1.6.0 (52 atoms): 63 s on 4 vCPUs (AMD EPYC).", "test of whether clusters break a slab's bonds, on the learned potential PET-OMat-S v1.0.0 (52 atoms): 51 s on 4 vCPUs (Intel Xeon).", "drawing of a cluster's random starts, 14 runs (49 to 54 atoms): 2 to 3 s each on 4 vCPUs (AMD EPYC, Intel Xeon).", "r²SCAN+rVV10 points of a first look at a cluster (first steps chosen on PET-MAD-S v1.6.0, corrected to them), in the DFT code, 2 runs (49 atoms): 21 to 23 s each on one H100.", "r²SCAN+rVV10 points that relax a cluster (first steps chosen on PET-MAD-S v1.6.0, corrected to them), in the DFT code (49 atoms): 25 s on one H100.", "r²SCAN+rVV10 points that relax a cluster, with the search for lower states (first steps chosen on PET-MAD-S v1.6.0, corrected to them), in the DFT code (49 atoms): 27 s on one H100.", "PBEsol scan of a sheet's lattice constant in the DFT code (3 atoms): 17 s on 8 vCPUs (AMD EPYC).", "PBEsol relaxation of a clean slab, 2 runs (48 atoms): 13 to 83 s each on 16 vCPUs (AMD EPYC).", "PBEsol points that relax a cluster, with the search for lower states (first steps chosen on PET-MAD-S v1.6.0, corrected to them), in the DFT code (49 atoms): 24 s on one H100.", "rev-vdW-DF2 scan of a sheet's lattice constant in the DFT code (3 atoms): 22 s on 8 vCPUs (AMD EPYC).", "rev-vdW-DF2 relaxation of a clean slab, 2 runs (48 atoms): 18 to 296 s each on 16 vCPUs (AMD EPYC, Intel Xeon).", "rev-vdW-DF2 points that relax a cluster, with the search for lower states (first steps chosen on PET-MAD-S v1.6.0, corrected to them), in the DFT code (49 atoms): 25 s on one H100.", "r²SCAN+rVV10 single point of a clean slab, with the search for lower states, in the DFT code (48 atoms): 233 s on 16 vCPUs (AMD EPYC).", "r²SCAN+rVV10 states of a free atom in the DFT code (1 atoms): 148 s on 8 vCPUs (AMD EPYC).", "r²SCAN+rVV10 single point of a clean slab, for its band edges, in the DFT code (48 atoms): 7 s on one H200.", "PBEsol single point of a clean slab, with the search for lower states, in the DFT code (48 atoms): 52 s on 16 vCPUs (AMD EPYC).", "PBEsol states of a free atom in the DFT code (1 atoms): 70 s on 8 vCPUs (AMD EPYC).", "rev-vdW-DF2 single point of a clean slab, with the search for lower states, in the DFT code (48 atoms): 66 s on 16 vCPUs (AMD EPYC).", "rev-vdW-DF2 states of a free atom in the DFT code (1 atoms): 54 s on 8 vCPUs (AMD EPYC).", "HSE06+D3(BJ) single point of a clean slab, with the search for lower states, in the DFT code (48 atoms): 43 s on one H200.", "HSE06+D3(BJ) states of a free atom in the DFT code (1 atoms): 107 s on 8 vCPUs (AMD EPYC).", "HSE06+D3(BJ) single point of a clean slab, for its band edges, in the DFT code (48 atoms): 14 s on one H200."]}